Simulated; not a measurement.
{"formula": "Sr2Ca3Si7", "space_group": "P-62m", "property": "plasma frequency and Fermi velocity", "method": {"name": "r²SCAN", "program": "The DFT code and BoltzTraP2 26.3.1", "known_error": "In our tests on 28 metals, its plasma frequencies missed the measured ones by 13% in the median and were mostly too high, most of all in the magnets Fe and FeSn, at 1.7 and 2.6 times the measured."}, "notes": ["BoltzTraP2 interpolated the bands from 192 irreducible k-points. The sums over the Fermi surface are at 300 K, without spin–orbit coupling. The plasma frequency is Drude's, unscreened. All electrons are taken to have one mean free path λ, which isn't calculated. Correlations that make electrons heavier are left out."], "caution": "Some of these results are doubtful; see the notes after them.", "values": {"plasma_frequency_eV": 2.49, "rms_fermi_velocity_1e5_m_per_s": 4.86, "resistivity_times_mean_free_path_1e-16_ohm_m2": 39.9, "lowest_plasma_frequency_eV": 1.15, "highest_plasma_frequency_eV": 4.0, "resistivity_times_mean_free_path_along_best_axis_1e-16_ohm_m2": 16.1, "resistivity_times_mean_free_path_along_worst_axis_1e-16_ohm_m2": 154}, "structure": {"cell": {"a": 8.99, "c": 4.016}, "sites": [["Sr", "2c", "1/3", "2/3", 0], ["Ca", "3g", 0.2525, 0, 0.5], ["Si", "1a", 0, 0, 0], ["Si", "3f", 0.7353, 0, 0], ["Si", "3g", 0.5876, 0, 0.5]], "relaxed_in": "r²SCAN", "starting_structure": "a guess, made by putting other elements into another crystal's structure, and relaxing or resizing it with learned potentials"}, "ground_state": {"method": "r²SCAN", "program": "dft", "energy_above_hull_meV_per_atom": 0, "magnetic_order": "none"}, "notes_on_the_results": {"notes": ["The plasma frequency is 1.15 eV in the ab plane and 4.00 along c, with a root mean square of 2.49. On their own k-mesh, these sums have 0.24 states per eV and atom at the Fermi level.", "The resistivity times λ is 154 × 10⁻¹⁶ Ω m² in the ab plane and 16.1 along c, with a harmonic mean of 39.9.", "Its free electrons move almost only along one direction. Such a metal often opens a gap by a Peierls distortion, which needs a larger cell or less symmetry than the relaxation allows."]}, "run_times": {"this_property": ["r²SCAN single point with band energies (12 atoms, 250 k-points, bands at 42 k-points): 26 s on 4 vCPUs (AMD EPYC).", "r²SCAN single point with band energies, 4 runs (12 atoms, 250 k-points): from 14 s (bands at 90 k-points) to 25 s (bands at 320 k-points) on 16 vCPUs (AMD EPYC), summing to 80 s.", "BoltzTraP2, band interpolation and Boltzmann transport, 3 runs (12 atoms, 6 bands): from 3 s (90 irreducible k-points) to 4 s (42 irreducible k-points) on 4 vCPUs (AMD EPYC), summing to 10 s.", "Together these used 24 vCPU-minutes."]}}